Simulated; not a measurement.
{"formula": "MgZr2F10", "space_group": "C2/c", "property": "effective masses", "method": {"name": "r²SCAN without spin–orbit coupling or phonons, as the bare bands' conductivity masses, averaged over each edge's carriers at 300 K", "program": "The DFT code and BoltzTraP2 26.3.1"}, "notes": ["A carrier's mass is the harmonic mean over directions.", "The distance to the next band is the least at one k-point, among the states within 0.1 eV of the edge.", "A density-of-states mass gives the effective density of states at 300 K, and can lie under the conductivity mass where a band isn't parabolic.", "Values are capped at 50 mₑ. A heavier mass is only rough, and the interpolation's noise can make it far too light.", "Coordinates of k are in the reciprocal axes of the conventional cell.", "The remaining notes are on the crystal's structure and ground state.", "The gap of a halide in r²SCAN is typically 25 to 35% too narrow, by our tests."], "caution": "Some of these results are doubtful; see the notes after them.", "structure": {"cell": {"a": 5.231, "b": 15.962, "c": 8.64, "beta": 107.22}, "sites": [["Mg", "4e", 0, 0.0581, 0.25], ["Zr", "8f", 0.1744, 0.353, 0.0574], ["F", "4e", 0, 0.3384, 0.25], ["F", "4e", 0, 0.8162, 0.25], ["F", "8f", 0.0898, 0.2237, 0.0562], ["F", "8f", 0.1707, 0.0727, 0.0814], ["F", "8f", 0.1826, 0.3712, 0.6022], ["F", "8f", 0.2394, 0.4637, 0.1743]], "relaxed_in": "r²SCAN", "starting_structure": "a guess, made by putting other elements into another crystal's structure, and relaxing or resizing it with learned potentials"}, "values": {"electron_mass_mₑ": 6.0, "electron_masses_by_direction_mₑ": {"at 3° from a": 2.7, "at 3° from the normal to the ab plane": 7.5, "along b": "over 50"}, "electron_density_of_states_mass_mₑ": 7.8, "effective_density_of_conduction_states_at_300_K_per_cm3": 5.4e+20, "conduction_bottom_at": "Γ", "distance_to_the_next_conduction_band_eV": 0.0, "hole_mass_mₑ": 27, "hole_masses_by_direction_mₑ": {"at 9° from c": 18, "along b": 29, "at 9° from the normal to the bc plane": "over 50"}, "hole_density_of_states_mass_mₑ": 22, "effective_density_of_valence_states_at_300_K_per_cm3": 2.7e+21, "valence_top_at": "near k = (0.26, 0, −0.15)", "distance_to_the_next_valence_band_eV": 0.0}, "ground_state": {"method": "r²SCAN", "program": "dft", "energy_above_hull_meV_per_atom": 43, "magnetic_order": "none"}, "notes_on_the_results": {"notes": ["Electrons, whose edge lies at Γ: 2.74 mₑ at 3° from a, 7.46 at 3° from the normal to the ab plane and 740 along b, with a harmonic mean of 5.99. Their density-of-states mass, with all bands and valleys, is 7.77 mₑ. At the edge's own wavevector, the next band lies 0.08 eV higher. Among the states within 0.1 eV of the edge, that vertical distance falls to zero.", "The valence band comes within 0.02 eV of its top at Γ too.", "Holes, whose edge lies at a point near k = (0.26, 0, −0.15): 18.0 mₑ at 9° from c, 28.8 along b and 52 at 9° from the normal to the bc plane, with a harmonic mean of 27.3. Their band comes within 0.02 eV of that edge at Γ, where the gap counts as direct. Their density-of-states mass, with all bands and valleys, is 22.5 mₑ. At the edge's own wavevector, the next band lies 0.11 eV lower. Among the states within 0.1 eV of the edge, that vertical distance falls to zero."], "on_the_method": {"known_error": "We have no test on bands as narrow as its electrons' and holes', whose masses depend strongly on the functional, and whose real carriers often hop as small polarons."}}, "run_times": {"this_property": ["r²SCAN single point with band energies, 4 runs (26 atoms, 24 k-points): from 10 s (bands at 53 k-points) to 28 s (bands at 320 k-points) on 16 vCPUs (AMD EPYC), summing to 82 s.", "r²SCAN single point with band energies, 2 runs (26 atoms, 24 k-points): 13 s (bands at 1 k-point) and 16 s (bands at 9 k-points) on 4 vCPUs (AMD EPYC).", "BoltzTraP2, band interpolation and Boltzmann transport (26 atoms, 16 bands, 314 irreducible k-points): 9 s on 4 vCPUs (AMD EPYC).", "Together these used 24 vCPU-minutes."]}}